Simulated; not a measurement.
{"formula": "Sc8SbTe3", "space_group": "Pm", "property": "orbital make-up of the electronic states", "method": {"name": "r²SCAN, with Löwdin's projections of the states", "program": "our DFT code", "known_error": "In our tests on 61 crystals, our DFT code and VASP agreed within 0.05 eV on a centre and 1 point on a share nine times in ten, but another choice of orbitals often changes a share by 10 to 60% of itself, and typically moves a centre by 0.1 eV, or by 0.3 for an early metal's d and 0.7 for a metal's p."}, "notes": ["Our DFT code projects the states on free atoms' orbitals, made orthogonal by Löwdin's method, and our own script averages over energy, so counts and shares are approximate.", "A shell's centre is the mean energy of the middle 80% of its filled states, over all its element's atoms, and its marks are the means around their 10% and 90% points. Its count includes its share of the bonds, so a formally empty shell has one too.", "Energies are from the Fermi level, and states are counted down to −17 eV. A shell may have gaps between its marks, so its centre is a mean and needn't be a level. Weight in a distant band can pull a mark far out, and the centre too.", "Densities of states are of both spins, and are converged to about 5%, except beside narrow peaks and in dips. Those at the Fermi level are averaged over about 0.1 eV, so beside a steep edge they take in its tail.", "The rest of the states lies in shells that aren't named, such as most elements' outer s, or in no orbital, as between the atoms. Most metals' empty p shells aren't projected on, so their neighbours' counts and shares take in part of that weight.", "The d shell of Sc is wide enough to take in part of the neighbours' states, so its weight in the filled states and at the Fermi level can be too high.", "These states are calculated without spin–orbit coupling, which would split Sb 5p and Te 5p."], "caution": "The crystal's structure or ground state is in some doubt; see the notes after the results.", "values": {"filled_shells": {"Sc 3d": {"electrons_per_atom": 2.0, "centre_eV": -1.49, "lower_mark_eV": -5.3, "upper_mark_eV": -0.2}, "Sb 5s": {"electrons_per_atom": 1.5, "centre_eV": -10.24, "lower_mark_eV": -10.6, "upper_mark_eV": -8.8}, "Sb 5p": {"electrons_per_atom": 4.0, "centre_eV": -3.46, "lower_mark_eV": -4.9, "upper_mark_eV": -2.1}, "Te 5s": {"electrons_per_atom": 1.7, "centre_eV": -12.72, "lower_mark_eV": -13.2, "upper_mark_eV": -11.5}, "Te 5p": {"electrons_per_atom": 4.6, "centre_eV": -4.46, "lower_mark_eV": -5.8, "upper_mark_eV": -3.0}}, "states_at_the_fermi_level_per_eV_per_atom": 0.68, "mean_states_per_eV_per_atom_in_ranges_from_the_fermi_level": {"−1.5 to 0 eV": 0.77, "−0.3 to 0 eV": 0.75, "0 to 0.3 eV": 0.88, "0 to 1.5 eV": 0.93}, "shares_at_the_fermi_level_percent": {"Sc 3d": 89, "Te 5p": 1, "the rest": 9}, "states_at_the_fermi_level_per_eV_per_atom_of_its_element": {"Sc 3d": 0.9, "Sb 5s": 0.004, "Sb 5p": 0.04, "Te 5s": 0.005, "Te 5p": 0.038}}, "structure": {"cell": {"a": 10.717, "b": 4.004, "c": 19.989, "beta": 90.02}, "sites": [["Sc", "1a", 0, 0, 0], ["Sc", "1a", 0.0045, 0, 0.5002], ["Sc", "1a", 0.1467, 0, 0.2657], ["Sc", "1a", 0.284, 0, 0.6111], ["Sc", "1a", 0.3213, 0, 0.4105], ["Sc", "1a", 0.3738, 0, 0.8054], ["Sc", "1a", 0.4122, 0, 0.1669], ["Sc", "1a", 0.5921, 0, 0.6669], ["Sc", "1a", 0.6292, 0, 0.304], ["Sc", "1a", 0.6836, 0, 0.9109], ["Sc", "1a", 0.7189, 0, 0.1113], ["Sc", "1a", 0.8576, 0, 0.7655], ["Sc", "1b", 0.0919, 0.5, 0.3802], ["Sc", "1b", 0.1299, 0.5, 0.7425], ["Sc", "1b", 0.1829, 0.5, 0.1366], ["Sc", "1b", 0.2193, 0.5, 0.9357], ["Sc", "1b", 0.3576, 0.5, 0.2814], ["Sc", "1b", 0.4999, 0.5, 0.0472], ["Sc", "1b", 0.5039, 0.5, 0.5462], ["Sc", "1b", 0.6479, 0.5, 0.7821], ["Sc", "1b", 0.7852, 0.5, 0.4358], ["Sc", "1b", 0.8202, 0.5, 0.6366], ["Sc", "1b", 0.8751, 0.5, 0.243], ["Sc", "1b", 0.9118, 0.5, 0.8802], ["Sb", "1a", 0.1075, 0, 0.8495], ["Sb", "1a", 0.8963, 0, 0.3495], ["Sb", "1b", 0.6078, 0.5, 0.1975], ["Te", "1a", 0.0262, 0, 0.6481], ["Te", "1a", 0.2853, 0, 0.038], ["Te", "1a", 0.7189, 0, 0.5379], ["Te", "1a", 0.9777, 0, 0.148], ["Te", "1b", 0.219, 0.5, 0.5093], ["Te", "1b", 0.3958, 0.5, 0.6985], ["Te", "1b", 0.4779, 0.5, 0.899], ["Te", "1b", 0.5266, 0.5, 0.3988], ["Te", "1b", 0.7856, 0.5, 0.0092]], "relaxed_in": "r²SCAN", "starting_structure": "a guess, made by putting other elements into another crystal's structure, and relaxing or resizing it with learned potentials"}, "ground_state": {"method": "r²SCAN", "program": "our DFT code", "energy_above_hull_meV_per_atom": 0, "magnetic_order": "ferromagnetic", "kind_of_order_is_decided_in_this_method": false}, "notes_on_the_results": {"notes": ["Within 1.5 eV of the Fermi level the density of states, per eV and atom and averaged over about 0.1 eV, is highest (1.21) at +1.40 eV. Within 1.5 eV of the Fermi level it is lowest (0.098) at the lower end of that range.", "The remaining notes are on the crystal's structure and ground state.", "The magnetic order is undecided, since the lowest states are too close to rank with confidence. DFT often gives a metal weak moments that the real one lacks, so this one's may not be real."]}, "run_times": {"this_property": ["Our DFT code, r²SCAN single point with density of states (36 atoms, 108 k-points, 384-point k-mesh for the density of states, spin-polarised): 32 min on 16 vCPUs (AMD EPYC)."]}}